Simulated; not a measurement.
{"subject": "Segregation of Cl to the (21-31) twin boundary of Ru (hcp)", "series": ["Guests at the (21-31) twin boundary of Ru (hcp), in which the guest changes", "Cl at the grain boundaries of Ru (hcp), in which the boundary changes", "Cl at the (21-31) twin boundary of hcp metals, in which the host changes"], "method": "Plane-wave PAW r²SCAN, at a cutoff of 450 eV, with no spin–orbit coupling, zero-point energy or entropy. The periodic cell has 168 sites and one guest for every 0.93 nm² of the boundary, 8.9 Å from its images. Its size is fixed, and its second boundary, whose atoms are held, is 12.4 Å away. The learned potential PET-MAD proposed forms at the boundary from 80 starts. r²SCAN relaxed 8 of those forms, mostly the likeliest to be lowest. The perfect crystal, in a cell of 96 sites, was searched likewise. The starts had the guest both on sites and in holes, and an atom that it replaces goes to the perfect crystal. A guest beside a vacancy wasn't tried, and a large one may lie lower there. Relaxations ran to 0.015 eV/Å, looser than the program's default, on 4 k-points with a Gaussian smearing of 0.25 eV. Each energy is a single point on 25 k-points, at a smearing of 0.15 eV, with a search for lower electronic states, extrapolated to no smearing. In those the program solves a few k-points and interpolates to the rest, which isn't its default, and the search's trials take a coarser mesh. The other cells' meshes are about as dense. The other methods are such single points on r²SCAN's lowest structures, scaled to their own volume of Ru: PBEsol (390 eV, lengths × 0.9954) and RPBE (390 eV, lengths × 1.0116). Neighbours are an element's atoms up to 1.25 times as far as its nearest. A segregation energy is a form's energy less that of the guest's lowest form in the perfect crystal, so a negative one means that the boundary binds it. Whether the guest would dissolve or precipitate isn't tested.", "known_errors": "In our tests on 14 cases in metals, twice the area moved the lowest segregation energy by 0.04 eV on average (6% of the mean size, and at most 0.20 eV), and the change in the work of separation by 0.05 eV on average (5% of the mean size, and at most 0.39 eV). Harder searches on other potentials found a form over 0.05 eV lower, in the bulk or at the boundary, in none of 40 random cases, and on the faces in 1 of 40.", "lab_check": "This sort missed its lab check, of segregation energies in metals. Differences between guests' enthalpies in one metal were off by 0.43 eV, or 139% of their measured size. The median of three of our higher-energy boundaries stood for a polycrystal. Ours is the lowest site's energy at 0 K, while a measurement is made hot, and averages over many sites.", "clean_boundary": {"method": "r²SCAN", "crystal": "hcp", "disorientation_deg": 31.92, "energy_J_m2": 1.965, "excess_volume_A": 0.3, "work_of_separation_J_m2": 5.08, "roomiest_hole_radius_A": 2.09, "roomiest_hole_radius_in_the_bulk_A": 1.89, "repeat_in_coincidence_cells": 1, "found_by": "A search of 1,665 trials on interatomic potentials, ranked by the learned PET-MAD, varied the grains' slide, the boundary's number of atoms and its repeat, at the crystal's composition. r²SCAN relaxed the lowest candidates, and this is the lowest of those that ended soundly, or the simplest that ties with it."}, "in_the_perfect_crystal": [{"form": "in place of Ru", "r²SCAN": {"site_without_the_guest": {"neighbours": "12 Ru at a mean 2.67 Å", "Voronoi_volume_A3": 13.5}, "guest_off_that_site_A": 0.53, "guest_to_neighbours_A": {"Ru": [2.31, 2.31, 2.31, 2.82, 2.82, 2.82, 2.82, 2.83, 2.83]}, "guest_Voronoi_volume_A3": 14.2, "largest_move_of_the_host_A": 0.08, "guest_Bader_charge_e": -0.48}}], "at_the_boundary": [{"form": "in place of Ru, 0.6 Å from the plane (the roomiest site)", "such_places_per_nm2": 3.21, "r²SCAN": {"site_without_the_guest": {"neighbours": "10 Ru at a mean 2.72 Å", "Voronoi_volume_A3": 15.6}, "guest_off_that_site_A": 0.51, "guest_to_neighbours_A": {"Ru": [2.35, 2.37, 2.37, 2.7]}, "guest_Voronoi_volume_A3": 16.6, "largest_move_of_the_host_A": 0.13, "guest_Bader_charge_e": -0.5, "segregation_energy_eV": -2.43}}, {"form": "in place of Ru, 0.3 Å from the plane", "such_places_per_nm2": 3.21, "r²SCAN": {"site_without_the_guest": {"neighbours": "10 Ru at a mean 2.65 Å", "Voronoi_volume_A3": 14.7}, "guest_off_that_site_A": 0.7, "guest_to_neighbours_A": {"Ru": [2.31, 2.37, 2.38, 2.47, 2.85]}, "guest_Voronoi_volume_A3": 15.6, "largest_move_of_the_host_A": 0.14, "guest_Bader_charge_e": -0.52, "segregation_energy_eV": -2.02}}, {"form": "in place of Ru, 0.9 Å from the plane", "such_places_per_nm2": 3.21, "r²SCAN": {"site_without_the_guest": {"neighbours": "10 Ru at a mean 2.63 Å", "Voronoi_volume_A3": 14.2}, "guest_off_that_site_A": 0.51, "guest_to_neighbours_A": {"Ru": [2.32, 2.32, 2.34, 2.61, 2.68, 2.88, 2.89]}, "guest_Voronoi_volume_A3": 14.7, "largest_move_of_the_host_A": 0.16, "guest_Bader_charge_e": -0.52, "segregation_energy_eV": -1.96}}, {"form": "in place of Ru, on the plane", "such_places_per_nm2": 3.21, "r²SCAN": {"site_without_the_guest": {"neighbours": "12 Ru at a mean 2.76 Å", "Voronoi_volume_A3": 14.9}, "guest_off_that_site_A": 0.86, "guest_to_neighbours_A": {"Ru": [2.34, 2.35, 2.36, 2.51]}, "guest_Voronoi_volume_A3": 16.0, "largest_move_of_the_host_A": 0.2, "guest_Bader_charge_e": -0.51, "segregation_energy_eV": -1.74}}, {"form": "in place of Ru, 1.3 Å from the plane", "such_places_per_nm2": 3.21, "r²SCAN": {"site_without_the_guest": {"neighbours": "10 Ru at a mean 2.61 Å", "Voronoi_volume_A3": 13.8}, "guest_off_that_site_A": 0.51, "guest_to_neighbours_A": {"Ru": [2.24, 2.29, 2.37, 2.65, 2.71]}, "guest_Voronoi_volume_A3": 15.0, "largest_move_of_the_host_A": 0.12, "guest_Bader_charge_e": -0.52, "segregation_energy_eV": -1.74}}, {"form": "in place of Ru, 0.8 Å from the plane", "such_places_per_nm2": 3.21, "r²SCAN": {"site_without_the_guest": {"neighbours": "10 Ru at a mean 2.61 Å", "Voronoi_volume_A3": 13.9}, "guest_off_that_site_A": 0.74, "guest_to_neighbours_A": {"Ru": [2.27, 2.33, 2.37, 2.62, 2.83]}, "guest_Voronoi_volume_A3": 15.6, "largest_move_of_the_host_A": 0.16, "guest_Bader_charge_e": -0.53, "segregation_energy_eV": -1.57}}, {"form": "in place of Ru, 3.1 Å from the plane (the tightest site)", "such_places_per_nm2": 3.21, "r²SCAN": {"site_without_the_guest": {"neighbours": "12 Ru at a mean 2.65 Å", "Voronoi_volume_A3": 13.2}, "guest_off_that_site_A": 0.52, "guest_to_neighbours_A": {"Ru": [2.35, 2.35, 2.36, 2.36, 2.84, 2.84, 2.84, 2.9, 2.92]}, "guest_Voronoi_volume_A3": 13.7, "largest_move_of_the_host_A": 0.16, "guest_Bader_charge_e": -0.51, "segregation_energy_eV": -0.43}}], "lowest_form": {"segregation_energy_eV": {"r²SCAN": -2.43, "PBEsol": -2.29, "RPBE": -2.21}, "agreement": "The methods agree on the sign. In r²SCAN, PBEsol and RPBE the boundary binds the guest. They span 0.22 eV, or 9% of the largest."}, "cohesion": {"method": "The cell is parted at the weakest cut that was found for the clean boundary (others may be as weak) by 13 Å of vacuum, with a dipole correction, and relaxed. The change in the work of separation is the guest's energy on the faces less that in its lowest form at the boundary (Rice and Wang's measure), so a positive one strengthens it and a negative one embrittles it. This is ideal brittle parting, with no plasticity, and it matters only as far as the guest gathers there. r²SCAN relaxed 4 of the potential's forms on the faces.", "lab_check": "This sort passed its lab check, of the sign of a guest's effect on cohesion in metals. Most of those measurements are loose, and the size of the change is unchecked.", "doubts": ["Some of these results are doubtful; see the notes after them."], "with_the_guest_in_its_lowest_form_on_or_just_under_either_face": {"form": "added, 1.4 Å beyond the outermost plane of a face", "r²SCAN": {"guest_to_neighbours_A": {"Ru": [2.43, 2.5, 2.55]}, "largest_move_of_the_host_A": 0.1, "guest_Bader_charge_e": -0.52, "change_in_work_function_eV": 0.11, "segregation_energy_eV": -6.66}, "change_in_work_of_separation_eV_per_guest": {"r²SCAN": -4.23, "PBEsol": -4.15, "RPBE": -4.14}, "at_this_coverage": {"r²SCAN": {"J_m2": -0.73, "percent_of_the_clean_work": -14.3}}, "agreement": "The methods agree on the sign. In r²SCAN, PBEsol and RPBE it lowers the work of separation of the boundary. They span 0.09 eV, or 2% of the largest."}, "with_the_guest_left_where_that_cut_finds_it": {"form": "in place of Ru, 0.8 Å beyond the outermost plane of a face", "r²SCAN": {"site_without_the_guest": {"neighbours": "6 Ru at a mean 2.60 Å"}, "guest_off_that_site_A": 1.42, "guest_to_neighbours_A": {"Ru": [2.45, 2.48]}, "largest_move_of_the_host_A": 0.07, "guest_Bader_charge_e": -0.53, "change_in_work_function_eV": 0.12, "segregation_energy_eV": -6.16}, "change_in_work_of_separation_eV_per_guest": {"r²SCAN": -3.73, "PBEsol": -3.6, "RPBE": -3.62}, "at_this_coverage": {"r²SCAN": {"J_m2": -0.64, "percent_of_the_clean_work": -12.6}}, "agreement": "The methods agree on the sign. In r²SCAN, PBEsol and RPBE it lowers the work of this parting, which isn't the easiest. They span 0.13 eV, or 3% of the largest."}, "notes_on_the_results": {"doubts": ["In r²SCAN, on the faces, the cell without the guest is magnetic, which may be an artefact."]}}, "structure": {"about": "The lowest form at the boundary, relaxed in r²SCAN, in Å, from the guest outwards. The boundary is normal to z.", "cell": [[8.669, 6.17, 0.0], [-6.474, 6.17, 0.0], [0.0, 0.0, 24.867]], "atoms": "Cl 0.00 0.00 0.00; Ru 1.30 0.58 -1.87; Ru -2.00 -1.06 -0.69; Ru -1.63 1.23 1.20; Ru 0.92 1.50 2.04; Ru -1.24 0.82 -2.58; Ru -0.56 -0.66 2.90; Ru 1.99 -0.95 2.09; Ru -0.18 -1.57 -2.69; Ru -1.25 -2.63 1.26; Ru 1.30 -2.94 0.53; Ru 3.06 -1.02 -0.73; Ru -0.21 3.37 0.49; Ru 0.24 2.95 -1.77; Ru -2.35 2.63 -1.01; Ru -0.89 -3.53 -1.01; Ru -3.05 -0.93 2.10; Ru 3.45 1.16 1.17; Ru 2.70 2.62 -1.00; Ru 1.67 -3.22 -1.78; Ru -3.74 0.59 -1.83; Ru 2.36 -1.29 -3.35; Ru 0.54 -3.04 3.07; Ru -0.89 3.13 3.05; Ru 0.60 0.38 -4.41; Ru 2.38 3.58 1.26; Ru -2.71 -1.28 -3.35; Ru -2.33 1.03 3.86; Ru 3.82 0.82 -2.52; Ru 3.80 -2.55 1.25; Ru -4.74 -0.39 0.13; Ru 0.22 1.30 4.58; Ru -3.82 -2.85 0.48; Ru 2.05 2.49 -3.57; Ru -4.16 1.46 1.99; Ru 2.75 1.02 3.86; Ru -3.36 -3.23 -1.78; Ru 1.28 -1.09 4.73; Ru -1.98 -2.75 3.75; Ru -0.50 2.80 -4.27; Ru -0.17 -5.03 1.17; Ru 1.64 3.39 3.73; Ru -3.01 2.51 -3.59; Ru 4.50 -0.64 2.85; Ru -1.57 -3.67 -3.59; Ru 5.36 -0.37 0.14; Ru 1.58 5.15 -0.66; Ru -1.93 0.68 -5.12; Ru 0.93 -3.38 -4.29; Ru 3.06 -2.73 3.73; Ru -0.87 -1.72 -5.25; Ru -1.24 -0.80 5.43; Ru 0.56 5.26 2.11; Ru 4.86 -1.56 -2.62; Ru 0.92 4.88 -3.34; Ru 3.12 0.68 -5.12; Ru 4.17 3.13 3.05; Ru -5.24 -1.57 -2.61; Ru -3.77 -1.08 4.71; Ru -4.46 0.38 -4.39; Ru -5.59 -0.65 2.84; Ru 1.65 -1.43 -6.00; Ru 5.94 1.48 1.98; Ru -0.16 -3.22 5.61; Ru -0.88 -5.16 3.84; Ru -1.59 2.95 5.60; Ru 6.37 0.60 -1.84; Ru 3.80 -0.80 5.44; Ru 1.31 2.33 -6.14; Ru -4.84 1.31 4.58; Ru -6.27 0.82 -2.52; Ru 2.01 0.85 6.47; Ru 4.55 2.80 -4.27; Ru 4.18 -1.71 -5.24; Ru -0.14 5.08 4.72; Ru -0.15 0.21 -7.02; Ru -3.40 -1.43 -5.99; Ru 5.26 1.31 4.57; Ru 5.64 0.38 -4.40; Ru 0.92 3.26 6.32; Ru -3.04 0.84 6.46; Ru 3.45 2.95 5.60; Ru -0.52 1.13 7.21; Ru 2.35 -2.91 6.31; Ru 2.75 4.45 -5.24; Ru -1.22 2.63 -6.85; Ru -2.70 -2.91 6.31; Ru 0.54 -1.27 7.34; Ru -0.50 -5.49 -5.11; Ru -3.74 2.32 -6.14; Ru -2.31 -3.85 -6.14; Ru 0.23 4.74 -5.99; Ru 0.20 -3.54 -6.85; Ru 2.38 0.51 -7.73; Ru -2.67 0.50 -7.74; Ru -1.61 -1.89 -7.88; Ru 3.83 2.64 -6.85; Ru -6.29 -0.80 5.44; Ru -1.98 -0.97 8.06; Ru -1.61 -5.33 6.46; Ru 4.90 0.21 -7.01; Ru 4.53 1.13 7.21; Ru 3.07 -0.97 8.06; Ru -4.51 -1.26 7.34; Ru -5.19 0.21 -7.01; Ru 3.44 -1.89 -7.88; Ru 0.92 -1.60 -8.61; Ru -0.89 -3.39 8.17; Ru -2.32 2.78 8.17; Ru 0.58 2.17 -8.71; Ru 2.73 2.78 8.17; Ru -5.57 1.13 7.21; Ru 2.02 4.28 -7.88; Ru 1.32 0.70 9.11; Ru 5.59 -1.26 7.34; Ru 0.18 3.08 8.86; Ru 1.61 -3.09 8.86; Ru -0.85 0.06 -9.61; Ru -1.24 -5.67 -7.73; Ru -4.13 -1.60 -8.61; Ru 1.64 5.20 8.05; Ru -0.51 4.57 -8.61; Ru -3.73 0.70 9.11; Ru -1.94 2.46 -9.39; Ru -1.20 0.98 9.84; Ru -3.44 -3.09 8.86; Ru -4.46 2.16 -8.71; Ru -0.16 -1.40 9.94; Ru -3.04 -4.01 -8.71; Ru -0.51 -3.71 -9.39; Ru 3.11 2.46 -9.39; Ru 4.19 0.06 -9.61; Ru 1.66 0.33 -10.36; Ru 3.85 0.98 9.84; Ru -3.38 0.33 -10.36; Ru -2.29 -2.05 -10.47; Ru 2.35 -1.18 10.60; Ru -2.70 -1.18 10.60; Ru 2.76 -2.06 -10.47; Ru 0.23 -5.19 9.84; Ru 6.37 0.70 9.11; Ru 4.89 -1.40 9.94; Ru 1.99 2.66 10.66; Ru -5.90 0.06 -9.61; Ru -5.21 -1.40 9.94; Ru 1.34 4.12 -10.47; Ru -1.63 -3.51 10.66; Ru -0.14 2.01 -11.18; Ru -3.06 2.66 10.66; Ru 0.20 -1.75 -11.27; Ru 0.92 4.99 10.60; Ru 0.67 0.43 11.78; Ru -0.46 2.96 11.43; Ru 0.96 -3.21 11.43; Ru 1.28 -4.16 -11.18; Ru -1.23 4.42 -11.27; Ru 6.71 0.33 -10.36; Ru 4.90 2.01 -11.18; Ru -4.85 -1.75 -11.27; Ru 2.43 2.27 -11.95; Ru -1.69 -0.19 -12.29; Ru -2.61 2.27 -11.95; Ru -4.08 -3.21 11.43; Ru -4.37 0.43 11.78; Ru -1.19 -3.90 -11.95; Ru 3.36 -0.19 -12.29; Ru 5.72 0.43 11.78; Ru -6.73 -0.19 -12.29"}, "run_times": ["relaxations with the learned potential PET-MAD, which propose the guest's sites, 3 runs (96 to 168 atoms): 72 to 348 s each on 16 vCPUs (AMD EPYC, Intel Xeon).", "r²SCAN relaxation, 4 runs (96 to 97 atoms): 79 to 187 s each on 8 vCPUs (AMD EPYC).", "r²SCAN single point, with a search for lower electronic states, in the DFT code, 2 runs (96 atoms): 659 to 835 s each on 8 vCPUs (AMD EPYC).", "PBEsol stresses of the perfect crystal, for its lattice, in the DFT code (2 atoms): 13 s on 16 vCPUs (AMD EPYC).", "PBEsol single point, with a search for lower electronic states, in the DFT code, 2 runs (96 atoms): 377 to 493 s each on 8 vCPUs (AMD EPYC).", "RPBE stresses of the perfect crystal, for its lattice, in the DFT code (2 atoms): 13 s on 16 vCPUs (AMD EPYC).", "RPBE single point, with a search for lower electronic states, in the DFT code, 2 runs (96 atoms): 423 to 478 s each on 8 vCPUs (AMD EPYC).", "r²SCAN relaxation, 10 runs (168 to 169 atoms): 267 to 763 s each on 16 vCPUs (AMD EPYC, Intel Xeon, Intel Xeon 6975P-C).", "r²SCAN single point, with a search for lower electronic states, in the DFT code, 8 runs (168 atoms): 1,516 to 4,964 s each on 16 vCPUs (AMD EPYC, Intel Xeon).", "PBEsol single point, with a search for lower electronic states, in the DFT code (168 atoms): 1,403 s on 16 vCPUs (Intel Xeon).", "PBEsol single point, with a search for lower electronic states, in the DFT code, 2 runs (168 atoms): 35 to 54 s each on one H200.", "RPBE single point, with a search for lower electronic states, in the DFT code (168 atoms): 798 s on 16 vCPUs (AMD EPYC).", "RPBE single point, with a search for lower electronic states, in the DFT code, 2 runs (168 atoms): 30 to 57 s each on one H200.", "r²SCAN relaxation, 2 runs (168 atoms): 35 to 38 s each on one H200.", "r²SCAN relaxation, in which at least one calculation stopped for want of memory, 4 runs: 1,067 to 1,976 s each on 16 vCPUs (AMD EPYC, AMD EPYC 9755, Intel Xeon).", "r²SCAN relaxation, 4 runs (168 to 169 atoms): 955 to 2,473 s each on 32 vCPUs (AMD EPYC, Intel Xeon).", "r²SCAN relaxation, 4 runs (168 to 169 atoms): 40 to 44 s each on one H100.", "r²SCAN single point, with a search for lower electronic states, in the DFT code, 2 runs (168 atoms): 192 to 239 s each on one H200.", "r²SCAN single point, with a search for lower electronic states, in the DFT code, 6 runs (168 to 169 atoms): 260 to 316 s each on one H100.", "PBEsol single point, with a search for lower electronic states, in the DFT code, 2 runs (168 to 169 atoms): 48 to 51 s each on one H100.", "RPBE single point, with a search for lower electronic states, in the DFT code, 2 runs (168 to 169 atoms): 60 to 68 s each on one H100."]}